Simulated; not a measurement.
{"material": "amorphous Si₇₀Y₂₄Ta₆ oxide", "family": "silicate, aluminate and oxynitride glasses", "design": {"Al": 0, "Mg": 0, "Sr": 0, "La": 0, "Y": 24, "Sc": 0, "Ta": 6, "Ti": 0, "nitrogen": 0}, "nominal_atomic_percent": {"Si": 24.05, "Y": 8.25, "Ta": 2.06, "O": 65.64}, "method": "One small cell of this glass, which a learned potential quenched from the melt. r²SCAN in the DFT code relaxed the atoms without spin, in a cell whose volume the potential had set, and HSE06 was run on the result. A gap lies between a cell's highest filled and lowest empty levels at Γ, so tail and defect states count. The formation energy is from the elements' crystals and O₂ and N₂ molecules, with no correction. The quench is many orders of magnitude faster than any real melt's, and the glass has no hydrogen or pores, so a deposited film may be denser or lighter. This composition may crystallise or unmix when it is really melted.", "check_against_measurements": "None of these values has been checked against measurements.", "atoms_in_the_cell": {"O": 51, "Si": 19, "Ta": 1, "Y": 7}, "shows_crystalline_order": false, "formation_energy_ev_per_atom": -3.122, "r2scan_gap_ev": 4.916, "hse06_gap_ev": 5.989, "relaxation": {"converged": true, "steps": 8, "energy_change_ev": -0.133, "largest_force_left_ev_per_angstrom": 0.04}, "structure_from_the_learned_potential": {"cubic_cell_side_angstrom": 10.449, "positions_angstrom": {"O": [[0.466, 7.772, 6.319], [3.092, 7.368, 6.217], [5.844, 3.144, 7.103], [9.556, 9.591, 1.867], [7.732, 0.847, 2.679], [8.575, 0.93, 7.808], [8.6, 6.762, 5.433], [2.903, 4.356, 5.068], [0.775, 0.701, 4.392], [10.229, 7.864, 3.722], [5.122, 7.184, 3.011], [9.923, 7.101, 1.231], [7.99, 7.409, 9.721], [2.356, 1.461, 2.447], [6.09, 9.51, 3.743], [5.715, 5.772, 6.699], [2.763, 8.561, 0.492], [4.73, 8.276, 9.048], [1.745, 4.188, 9.605], [2.909, 9.571, 4.076], [0.938, 3.268, 3.778], [0.67, 3.5, 6.453], [2.658, 2.148, 8.078], [0.543, 5.611, 4.772], [4.857, 4.694, 3.227], [8.046, 8.861, 7.533], [6.523, 4.971, 8.987], [3.077, 5.925, 1.661], [3.983, 4.478, 8.327], [1.918, 10.383, 6.667], [1.446, 5.716, 7.558], [7.754, 7.771, 2.553], [10.153, 1.69, 2.103], [8.138, 5.134, 0.626], [8.771, 0.803, 0.036], [6.383, 3.179, 0.544], [5.69, 0.865, 9.804], [5.588, 5.702, 0.837], [7.939, 0.149, 5.294], [5.818, 1.576, 4.548], [3.888, 2.786, 10.342], [2.051, 7.875, 8.634], [6.155, 10.381, 7.259], [8.984, 5.01, 7.529], [4.87, 1.393, 1.844], [3.039, 10.315, 8.985], [10.23, 5.826, 9.645], [5.724, 9.011, 1.229], [9.828, 2.875, 9.098], [3.224, 1.471, 5.187], [0.515, 0.588, 8.874]], "Si": [[7.74, 10.298, 6.894], [3.255, 8.753, 9.386], [9.499, 1.309, 9.077], [6.898, 0.48, 4.06], [5.253, 1.991, 0.382], [10.136, 6.969, 5.096], [2.197, 0.188, 5.049], [6.245, 8.358, 2.589], [1.787, 7.218, 7.107], [9.01, 0.654, 1.673], [4.605, 5.831, 2.098], [9.349, 8.103, 2.416], [6.66, 4.704, 0.148], [8.97, 6.408, 0.039], [1.278, 4.188, 5.093], [3.049, 3.401, 9.125], [1.924, 0.647, 8.122], [0.928, 1.771, 3.156], [5.513, 4.545, 7.762]], "Ta": [[0.117, 4.387, 8.123]], "Y": [[4.267, 6.074, 5.093], [7.719, 6.713, 7.357], [4.798, 1.425, 6.723], [1.694, 6.442, 0.134], [3.607, 9.966, 2.068], [6.514, 9.327, 9.504], [4.053, 2.658, 3.526]]}}, "structure_relaxed_by_dft": {"cubic_cell_side_angstrom": 10.449, "positions_angstrom": {"O": [[0.466, 7.779, 6.315], [3.087, 7.344, 6.204], [5.751, 3.149, 7.085], [9.59, 9.59, 1.861], [7.74, 0.803, 2.685], [8.536, 0.879, 7.851], [8.58, 6.819, 5.428], [2.917, 4.424, 5.108], [0.757, 0.738, 4.403], [10.241, 7.857, 3.714], [5.131, 7.183, 2.966], [9.908, 7.086, 1.223], [7.965, 7.375, 9.721], [2.354, 1.451, 2.455], [6.095, 9.477, 3.742], [5.703, 5.772, 6.738], [2.779, 8.586, 0.474], [4.717, 8.3, 9.015], [1.742, 4.171, 9.671], [2.883, 9.607, 4.117], [1.019, 3.294, 3.773], [0.713, 3.518, 6.461], [2.67, 2.185, 8.099], [0.526, 5.618, 4.826], [4.8, 4.705, 3.188], [8.031, 8.831, 7.533], [6.569, 4.875, 8.978], [3.083, 5.962, 1.592], [3.99, 4.521, 8.429], [1.938, 10.442, 6.676], [1.447, 5.742, 7.628], [7.768, 7.78, 2.536], [10.153, 1.711, 2.126], [8.138, 5.113, 0.647], [8.78, 0.806, 0.062], [6.394, 3.141, 0.588], [5.717, 0.862, 9.788], [5.584, 5.674, 0.792], [7.948, 0.12, 5.295], [5.807, 1.525, 4.546], [3.909, 2.757, 10.374], [2.055, 7.921, 8.609], [6.149, 10.365, 7.232], [9.031, 5.011, 7.441], [4.879, 1.343, 1.846], [3.055, 10.351, 8.979], [10.195, 5.808, 9.626], [5.741, 9.025, 1.206], [9.773, 2.876, 9.056], [3.191, 1.547, 5.175], [0.508, 0.608, 8.888]], "Si": [[7.727, 10.266, 6.887], [3.254, 8.788, 9.375], [9.48, 1.305, 9.087], [6.904, 0.443, 4.065], [5.274, 1.953, 0.392], [10.122, 6.984, 5.102], [2.181, 0.26, 5.056], [6.257, 8.361, 2.56], [1.786, 7.223, 7.098], [9.027, 0.65, 1.693], [4.601, 5.834, 2.052], [9.361, 8.094, 2.408], [6.671, 4.662, 0.151], [8.953, 6.385, 0.043], [1.303, 4.216, 5.099], [3.06, 3.411, 9.178], [1.924, 0.694, 8.141], [0.936, 1.794, 3.17], [5.489, 4.538, 7.786]], "Ta": [[0.11, 4.374, 8.102]], "Y": [[4.285, 6.082, 5.085], [7.717, 6.699, 7.351], [4.764, 1.387, 6.734], [1.72, 6.392, 0.015], [3.577, 9.952, 2.102], [6.519, 9.313, 9.494], [4.074, 2.646, 3.495]]}}, "run_times": ["a learned potential's quench at 7 K/ps in LAMMPS, 4 melts to a run, 4 runs (399 to 402 atoms): 4,025 to 4,671 s each on 4 vCPUs (AMD EPYC).", "a learned potential's quench of 6 small cells in LAMMPS (79 atoms): 191 s on 4 vCPUs (AMD EPYC).", "r²SCAN relaxation, 6 runs (78 to 79 atoms): 54 to 134 s each on 16 vCPUs (Intel Xeon).", "r²SCAN single point, 6 runs (78 to 79 atoms): 5 to 15 s each on 16 vCPUs (AMD EPYC, Intel Xeon).", "HSE06 single point, 6 runs (78 to 79 atoms): 12 to 33 s each on 16 vCPUs (AMD EPYC, Intel Xeon)."]}